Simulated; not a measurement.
{"series": "On fluorinated monoclinic HfO₂(-111), with 18.3 F per nm², one Hf atom takes one PMe₃ after another", "what_changes": "their number", "about": "These values are gathered from the members' own records, and the series may have further members that aren't given here. A pair of members is compared in the methods that have both. The methods disagree on it if two put it in opposite orders, each by more than any stated margin, and it's otherwise too close to tell if one is within that margin. Signs are counted likewise. A percentage is null where the mean size is within the margin. Agreement between methods doesn't show that they're right.", "quantities": [{"quantity": "the energy to take up the last ligand, in eV", "methods_and_checks": ["A model of a step in thermal atomic layer etching. Materials and reagents are varied systematically, so this pair needn't be a known or workable etch. Each value is the energy of its equation's right side less the left, so a large positive one is a very unfavourable step. What isn't in square brackets is a gas. Each gas is the one written molecule, though some would condense or form dimers, as those of Al and Ga do strongly. Plane-wave PAW DFT, with no zero-point terms. Learned potentials proposed the structures, r²SCAN+rVV10 converged them, and any other method is a single point on those. RPBE has no dispersion term, so can put a state that dispersion binds, as it does a large adsorbed molecule, far too high. This sort of step hasn't been checked against measurements on surfaces. With two or more ligands on the atom, one search alone can miss a far lower form. "], "members": [{"member": "1", "note": "[surface] + PMe₃ → [Hf with 1 PMe₃]. It starts from a rebuilt surface, 1.19 eV below the prepared one in r²SCAN+rVV10, in which the Hf atom has already come out onto the surface, 6.3 Å from its site, and has 6 F as neighbours. An O and an F have also traded sites 8 Å from that atom, which gives 0.2 eV of that gain. With 1 PMe₃, 1 of the surface's own O has changed site. That state's energy includes this, on which the methods can differ much. With 1 PMe₃, the Hf atom has moved 6.6 Å from its place in the rebuilt surface. PMe₃ is trimethylphosphine. By a learned potential, the surface with 1 PMe₃ on its Hf atom is metastable by about 0.6 eV. The whole face can rebuild to a lower form. Its own record lists a doubt.", "r²SCAN+rVV10": -1.71, "HSE06-D3(BJ)": -1.68, "rev-vdW-DF2": -1.32, "RPBE": 0.08, "ωB97M-V": -1.71}, {"member": "2", "note": "[Hf with 1 PMe₃] + PMe₃ → [Hf with 2 PMe₃]. It starts from a rebuilt surface, 1.19 eV below the prepared one in r²SCAN+rVV10, in which the Hf atom has already come out onto the surface, 6.3 Å from its site, and has 6 F as neighbours. An O and an F have also traded sites 8 Å from that atom, which gives 0.2 eV of that gain. With 1 PMe₃, 1 of the surface's own O has changed site. That state's energy includes this, on which the methods can differ much. With 1 PMe₃, the Hf atom has moved 6.6 Å from its place in the rebuilt surface. With 2 PMe₃, 1 of the surface's own O has changed site. That state's energy includes this, on which the methods can differ much. PMe₃ is trimethylphosphine. By a learned potential, the surface with 1 PMe₃ on its Hf atom is metastable by about 0.6 eV. The whole face can rebuild to a lower form. Its own record lists a doubt.", "r²SCAN+rVV10": -1.3, "HSE06-D3(BJ)": -1.37, "rev-vdW-DF2": -1.12, "RPBE": -0.38, "ωB97M-V": -1.2}], "agreement": {"margin": 0.03, "all methods but RPBE": {"on_each_member's_sign": {"agree": 2, "disagree": 0}, "on_each_pair's_order": {"agree": 1, "disagree": 0}}, "all methods": {"on_each_member's_sign": {"agree": 1, "disagree": 1}, "on_each_pair's_order": {"agree": 0, "disagree": 1}}, "HSE06-D3(BJ) against r²SCAN+rVV10": {"on_each_member's_sign": {"agree": 2, "disagree": 0}, "on_each_pair's_order": {"agree": 1, "disagree": 0}, "mean_difference": -0.02, "mean_absolute_difference_as_percent_of_the_mean_size": 3.3, "mean_absolute_difference_in_changes_between_members_as_percent_of_their_mean_size": 24.4}, "rev-vdW-DF2 against r²SCAN+rVV10": {"on_each_member's_sign": {"agree": 2, "disagree": 0}, "on_each_pair's_order": {"agree": 1, "disagree": 0}, "mean_difference": 0.285, "mean_absolute_difference_as_percent_of_the_mean_size": 18.9, "mean_absolute_difference_in_changes_between_members_as_percent_of_their_mean_size": 51.2}, "ωB97M-V against r²SCAN+rVV10": {"on_each_member's_sign": {"agree": 2, "disagree": 0}, "on_each_pair's_order": {"agree": 1, "disagree": 0}, "mean_difference": 0.05, "mean_absolute_difference_as_percent_of_the_mean_size": 3.3, "mean_absolute_difference_in_changes_between_members_as_percent_of_their_mean_size": 24.4}, "RPBE against r²SCAN+rVV10": {"on_each_member's_sign": {"agree": 1, "disagree": 1}, "on_each_pair's_order": {"agree": 0, "disagree": 1}, "mean_difference": 1.35, "mean_absolute_difference_as_percent_of_the_mean_size": 90.0, "mean_absolute_difference_in_changes_between_members_as_percent_of_their_mean_size": 212.2}}}, {"quantity": "the energy for the atom to leave with its ligands, in eV", "methods_and_checks": ["A model of a step in thermal atomic layer etching. Materials and reagents are varied systematically, so this pair needn't be a known or workable etch. Each value is the energy of its equation's right side less the left, so a large positive one is a very unfavourable step. What isn't in square brackets is a gas. Each gas is the one written molecule, though some would condense or form dimers, as those of Al and Ga do strongly. Plane-wave PAW DFT, with no zero-point terms. Learned potentials proposed the structures, r²SCAN+rVV10 converged them, and any other method is a single point on those. RPBE has no dispersion term, so can put a state that dispersion binds, as it does a large adsorbed molecule, far too high. This sort of step hasn't been checked against measurements on surfaces. With two or more ligands on the atom, one search alone can miss a far lower form. "], "members": [{"member": "1", "note": "[Hf with 1 PMe₃] → [vacancy] + HfF₄(PMe₃). It starts from a rebuilt surface, 1.19 eV below the prepared one in r²SCAN+rVV10, in which the Hf atom has already come out onto the surface, 6.3 Å from its site, and has 6 F as neighbours. An O and an F have also traded sites 8 Å from that atom, which gives 0.2 eV of that gain. With 1 PMe₃, 1 of the surface's own O has changed site. That state's energy includes this, on which the methods can differ much. With 1 PMe₃, the Hf atom has moved 6.6 Å from its place in the rebuilt surface. By a learned potential, the surface with 1 PMe₃ on its Hf atom is metastable by about 0.6 eV. The whole face can rebuild to a lower form. Its own record lists a doubt.", "r²SCAN+rVV10": 3.5, "HSE06-D3(BJ)": 3.3, "rev-vdW-DF2": 2.66, "RPBE": 0.38, "ωB97M-V": 3.64}, {"member": "2", "note": "[Hf with 2 PMe₃] → [vacancy] + HfF₄(PMe₃)₂. It starts from a rebuilt surface, 1.19 eV below the prepared one in r²SCAN+rVV10, in which the Hf atom has already come out onto the surface, 6.3 Å from its site, and has 6 F as neighbours. An O and an F have also traded sites 8 Å from that atom, which gives 0.2 eV of that gain. With 2 PMe₃, 1 of the surface's own O has changed site. That state's energy includes this, on which the methods can differ much. The whole face can rebuild to a lower form. Its own record lists a doubt.", "r²SCAN+rVV10": 4.02, "HSE06-D3(BJ)": 3.91, "rev-vdW-DF2": 3.13, "RPBE": 0.57, "ωB97M-V": 4.09}], "agreement": {"margin": 0.03, "all methods but RPBE": {"on_each_member's_sign": {"agree": 2, "disagree": 0}, "on_each_pair's_order": {"agree": 1, "disagree": 0}}, "all methods": {"on_each_member's_sign": {"agree": 2, "disagree": 0}, "on_each_pair's_order": {"agree": 1, "disagree": 0}}, "HSE06-D3(BJ) against r²SCAN+rVV10": {"on_each_member's_sign": {"agree": 2, "disagree": 0}, "on_each_pair's_order": {"agree": 1, "disagree": 0}, "mean_difference": -0.155, "mean_absolute_difference_as_percent_of_the_mean_size": 4.1, "mean_absolute_difference_in_changes_between_members_as_percent_of_their_mean_size": 17.3}, "rev-vdW-DF2 against r²SCAN+rVV10": {"on_each_member's_sign": {"agree": 2, "disagree": 0}, "on_each_pair's_order": {"agree": 1, "disagree": 0}, "mean_difference": -0.865, "mean_absolute_difference_as_percent_of_the_mean_size": 23.0, "mean_absolute_difference_in_changes_between_members_as_percent_of_their_mean_size": 9.6}, "ωB97M-V against r²SCAN+rVV10": {"on_each_member's_sign": {"agree": 2, "disagree": 0}, "on_each_pair's_order": {"agree": 1, "disagree": 0}, "mean_difference": 0.105, "mean_absolute_difference_as_percent_of_the_mean_size": 2.8, "mean_absolute_difference_in_changes_between_members_as_percent_of_their_mean_size": 13.5}, "RPBE against r²SCAN+rVV10": {"on_each_member's_sign": {"agree": 2, "disagree": 0}, "on_each_pair's_order": {"agree": 1, "disagree": 0}, "mean_difference": -3.29, "mean_absolute_difference_as_percent_of_the_mean_size": 87.4, "mean_absolute_difference_in_changes_between_members_as_percent_of_their_mean_size": 63.5}}}, {"quantity": "the energy of the whole removal from this site, in eV", "methods_and_checks": ["A model of a step in thermal atomic layer etching. Materials and reagents are varied systematically, so this pair needn't be a known or workable etch. Each value is the energy of its equation's right side less the left, so a large positive one is a very unfavourable step. What isn't in square brackets is a gas. Each gas is the one written molecule, though some would condense or form dimers, as those of Al and Ga do strongly. Plane-wave PAW DFT, with no zero-point terms. Learned potentials proposed the structures, r²SCAN+rVV10 converged them, and any other method is a single point on those. RPBE has no dispersion term, so can put a state that dispersion binds, as it does a large adsorbed molecule, far too high. This sort of step hasn't been checked against measurements on surfaces. With two or more ligands on the atom, one search alone can miss a far lower form. "], "members": [{"member": "1", "note": "[surface] + PMe₃ → [vacancy] + HfF₄(PMe₃). It starts from a rebuilt surface, 1.19 eV below the prepared one in r²SCAN+rVV10, in which the Hf atom has already come out onto the surface, 6.3 Å from its site, and has 6 F as neighbours. An O and an F have also traded sites 8 Å from that atom, which gives 0.2 eV of that gain. The whole face can rebuild to a lower form. Its own record lists a doubt.", "r²SCAN+rVV10": 1.79, "HSE06-D3(BJ)": 1.61, "rev-vdW-DF2": 1.34, "RPBE": 0.45, "ωB97M-V": 1.93}, {"member": "2", "note": "[surface] + 2 PMe₃ → [vacancy] + HfF₄(PMe₃)₂. It starts from a rebuilt surface, 1.19 eV below the prepared one in r²SCAN+rVV10, in which the Hf atom has already come out onto the surface, 6.3 Å from its site, and has 6 F as neighbours. An O and an F have also traded sites 8 Å from that atom, which gives 0.2 eV of that gain. The whole face can rebuild to a lower form. Its own record lists a doubt.", "r²SCAN+rVV10": 1.0, "HSE06-D3(BJ)": 0.86, "rev-vdW-DF2": 0.68, "RPBE": 0.27, "ωB97M-V": 1.17}], "agreement": {"margin": 0.03, "all methods but RPBE": {"on_each_member's_sign": {"agree": 2, "disagree": 0}, "on_each_pair's_order": {"agree": 1, "disagree": 0}}, "all methods": {"on_each_member's_sign": {"agree": 2, "disagree": 0}, "on_each_pair's_order": {"agree": 1, "disagree": 0}}, "HSE06-D3(BJ) against r²SCAN+rVV10": {"on_each_member's_sign": {"agree": 2, "disagree": 0}, "on_each_pair's_order": {"agree": 1, "disagree": 0}, "mean_difference": -0.16, "mean_absolute_difference_as_percent_of_the_mean_size": 11.5, "mean_absolute_difference_in_changes_between_members_as_percent_of_their_mean_size": 5.1}, "rev-vdW-DF2 against r²SCAN+rVV10": {"on_each_member's_sign": {"agree": 2, "disagree": 0}, "on_each_pair's_order": {"agree": 1, "disagree": 0}, "mean_difference": -0.385, "mean_absolute_difference_as_percent_of_the_mean_size": 27.6, "mean_absolute_difference_in_changes_between_members_as_percent_of_their_mean_size": 16.5}, "ωB97M-V against r²SCAN+rVV10": {"on_each_member's_sign": {"agree": 2, "disagree": 0}, "on_each_pair's_order": {"agree": 1, "disagree": 0}, "mean_difference": 0.155, "mean_absolute_difference_as_percent_of_the_mean_size": 11.1, "mean_absolute_difference_in_changes_between_members_as_percent_of_their_mean_size": 3.8}, "RPBE against r²SCAN+rVV10": {"on_each_member's_sign": {"agree": 2, "disagree": 0}, "on_each_pair's_order": {"agree": 1, "disagree": 0}, "mean_difference": -1.04, "mean_absolute_difference_as_percent_of_the_mean_size": 74.2, "mean_absolute_difference_in_changes_between_members_as_percent_of_their_mean_size": 77.2}}}]}